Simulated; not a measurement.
{"formula": "La5Y3O12", "space_group": "I2_12_12_1", "property": "effective masses", "method": {"name": "r²SCAN without spin–orbit coupling or phonons, as the bare bands' conductivity masses, averaged over each edge's carriers at 300 K", "program": "The DFT code and BoltzTraP2 26.3.1", "known_error": "In our tests against HSE06 with spin–orbit coupling, r²SCAN's mean masses were 8% off for the electrons of 12 semiconductors and 13% off for the holes of nine, which were mostly too light."}, "notes": ["A carrier's mass is the harmonic mean over directions.", "The distance to the next band is the least at one k-point, among the states within 0.1 eV of the edge.", "A density-of-states mass gives the effective density of states at 300 K, and can lie under the conductivity mass where a band isn't parabolic.", "Coordinates of k are in the reciprocal axes of the conventional cell.", "The remaining notes are on the crystal's structure and ground state.", "The gap in r²SCAN is typically 20 to 30% too narrow, by our tests."], "structure": {"cell": {"a": 11.066, "b": 11.075, "c": 11.144}, "sites": [["La", "4a", 0.2182, 0, 0.25], ["La", "4a", 0.7222, 0, 0.25], ["La", "4b", 0.25, 0.7813, 0], ["La", "4c", 0, 0.25, 0.2144], ["La", "4c", 0, 0.25, 0.7217], ["Y", "4b", 0.25, 0.2848, 0], ["Y", "8d", 0.0003, 0.0039, 0.9976], ["O", "8d", 0.0932, 0.1317, 0.3735], ["O", "8d", 0.1038, 0.3591, 0.8761], ["O", "8d", 0.126, 0.0945, 0.6355], ["O", "8d", 0.1281, 0.4026, 0.1291], ["O", "8d", 0.1346, 0.3746, 0.5964], ["O", "8d", 0.14, 0.1333, 0.0901]], "relaxed_in": "r²SCAN", "starting_structure": "a guess, made by putting other elements into another crystal's structure, and relaxing or resizing it with learned potentials"}, "values": {"electron_mass_mₑ": 0.69, "electron_masses_by_direction_mₑ": {"along b": 0.67, "along a": 0.68, "along c": 0.71}, "electron_density_of_states_mass_mₑ": 0.66, "effective_density_of_conduction_states_at_300_K_per_cm3": 1.4e+19, "conduction_bottom_at": "Γ", "distance_to_the_next_conduction_band_eV": 0.67, "hole_mass_mₑ": 2.5, "hole_masses_by_direction_mₑ": {"along c": 1.9, "along b": 2.8, "along a": 3.1}, "hole_density_of_states_mass_mₑ": 2.0, "effective_density_of_valence_states_at_300_K_per_cm3": 7.3e+19, "valence_top_at": "zone-boundary point k = (0, 0, 1)", "distance_to_the_next_valence_band_eV": 0.05}, "ground_state": {"method": "r²SCAN", "program": "dft", "energy_above_hull_meV_per_atom": 28, "magnetic_order": "none"}, "run_times": {"this_property": ["r²SCAN single point with band energies, 5 runs (40 atoms, 16 k-points): from 28 s (bands at 22 k-points) to 4.0 min (bands at 320 k-points) on 16 vCPUs (AMD EPYC), summing to 9.6 min.", "BoltzTraP2, band interpolation and Boltzmann transport (40 atoms, 14 bands, 129 irreducible k-points): 8 s on 4 vCPUs (AMD EPYC).", "Together these used 2.6 vCPU-hours."]}}